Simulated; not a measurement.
{"formula": "Ca2RuF8", "space_group": "C2/m", "property": "effective masses", "method": {"name": "r²SCAN without spin–orbit coupling or phonons, as the bare bands' conductivity masses, averaged over each edge's carriers at 300 K", "program": "The DFT code and BoltzTraP2 26.3.1", "known_error": "We have no test on magnets or on bands as narrow as its electrons' and holes', whose masses depend strongly on the functional, and whose real carriers often hop as small polarons."}, "notes": ["A carrier's mass is the harmonic mean over directions.", "The distance to the next band is the least at one k-point, among the states within 0.1 eV of the edge.", "The moments are held in their order, which a real crystal may have lost at 300 K. Another order, even of nearly the same energy, can halve or double a heavy mass.", "Values are capped at 50 mₑ. A heavier mass is only rough, and the interpolation's noise can make it far too light.", "The remaining notes are on the crystal's structure and ground state.", "r²SCAN can choose the wrong magnetic order, or give one to a crystal that really has none."], "caution": "Some of these results are doubtful; see the notes after them.", "structure": {"cell": {"a": 9.609, "b": 7.253, "c": 4.519, "beta": 109.64}, "sites": [["Ca", "4i", 0.3435, 0, 0.6399], ["Ru", "2a", 0, 0, 0], ["F", "4i", 0.1213, 0, 0.7551], ["F", "4i", 0.4095, 0, 0.1909], ["F", "8j", 0.1356, 0.182, 0.2662]], "relaxed_in": "r²SCAN", "starting_structure": "a guess, made by putting other elements into another crystal's structure, and relaxing or resizing it with learned potentials"}, "values": {"electron_mass_mₑ": "over 50", "electron_masses_by_direction_mₑ": {"at 22° from [101]": "over 50", "along b": "over 50", "at 19° from [10−1]": "over 50"}, "electron_density_of_states_mass_mₑ": 28, "effective_density_of_conduction_states_at_300_K_per_cm3": 3.6e+21, "distance_to_the_next_conduction_band_of_its_spin_eV": 0.02, "hole_mass_mₑ": "over 50", "hole_masses_by_direction_mₑ": {"along b": 39, "at 26° from [101]": "over 50", "at 16° from [10−1]": "over 50"}, "hole_density_of_states_mass_mₑ": 28, "effective_density_of_valence_states_at_300_K_per_cm3": 3.6e+21, "distance_to_the_next_valence_band_of_its_spin_eV": 0.72}, "ground_state": {"method": "r²SCAN", "program": "dft", "energy_above_hull_meV_per_atom": 0, "magnetic_order": "antiferromagnetic"}, "notes_on_the_results": {"notes": ["Electrons: 74 mₑ at 22° from [101], 140 along b and 490 at 19° from [10−1], with a harmonic mean of 130. Their density-of-states mass, with all bands and valleys, is 27.5 mₑ. At the edge's own wavevector, the next band of its spin lies 0.05 eV higher. Among the states within 0.1 eV of the edge, that vertical distance falls to about 0.02 eV.", "Holes: 38.9 mₑ along b, 150 at 26° from [101] and 5400 at 16° from [10−1], with a harmonic mean of 92. Their density-of-states mass, with all bands and valleys, is 27.5 mₑ. At the edge's own wavevector, the next band of its spin lies 0.73 eV lower. Among the states within 0.1 eV of the edge, that vertical distance falls to about 0.72 eV.", "The gap of these bands, 1.03 eV, is well under HSE06's, 2.90, so their edges may be other states than the real ones, or have other shapes.", "The magnetic cell is twice as large as the crystal's primitive cell. That folds the bands, so the next band can be the same one, brought from another wavevector.", "The remaining notes are on the crystal's structure and ground state.", "Without a U, the gap in r²SCAN of a compound with moments on an open d shell can be several times too narrow.", "The ground state leaves out spin–orbit coupling, which is strong on Ru, and can change or remove the moments, and with them the order and any gap."]}, "run_times": {"this_property": ["r²SCAN single point with band energies, 4 runs (22 atoms, 128 k-points, spin-polarised): from 20 s (bands at 40 k-points) to 76 s (bands at 320 k-points) on 16 vCPUs (AMD EPYC), summing to 3.2 min.", "BoltzTraP2, band interpolation and Boltzmann transport (22 atoms, 6 bands, 56 irreducible k-points): 5 s on 4 vCPUs (AMD EPYC).", "Together these used 52 vCPU-minutes."]}}